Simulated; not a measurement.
{"formula": "CaBi2Al2O7", "space_group": "R32", "property": "elastic stiffness", "method": {"name": "r²SCAN, from the stresses under strains of about 1% with the atoms relaxed, at 0 K", "program": "dft", "known_error": "In our tests of r²SCAN on semiconductors and insulators without moments, the bulk modulus was typically 6% from the measured one (167 crystals), and the shear modulus 4%, mostly too high (57)."}, "notes": ["The constants are the independent ones, in Voigt's notation, with x along a and y in the plane of a and b.", "The first three moduli are a polycrystal's, as Hill's means of Reuss's and Voigt's bounds, and they give the sound speeds and the Debye temperature. The hydrostatic bulk modulus is a single crystal's, in the limit of zero pressure. The minimum conductivity is Cahill's estimate of what vibrations alone would carry in the same solid fully disordered, at high temperature, and isn't the crystal's.", "An elastically stable crystal can still have unstable vibrations.", "The values leave out spin–orbit coupling.", "The remaining notes are on the crystal's structure and ground state.", "With spin–orbit coupling a gap in r²SCAN is usually too narrow, so it needn't be nearer the real one than the gap without."], "values": {"bulk_modulus_GPa": 65.0, "shear_modulus_GPa": 27.0, "young_modulus_GPa": 71.3, "poisson_ratio": 0.32, "elastically_stable": true, "elastic_constants_GPa": {"C11": 124, "C12": 74.0, "C13": 21.5, "C33": 114, "C44": 19.6, "C14": 1.4}, "density_g_per_cm3": 5.54, "hydrostatic_bulk_modulus_GPa": 63.8, "bulk_modulus_bounds_GPa": [63.8, 66.3], "shear_modulus_bounds_GPa": [24.9, 29.2], "universal_anisotropy_index": 0.91, "bulk_over_shear_modulus": 2.4, "young_moduli_along_x_y_z_GPa": [78.9, 78.9, 110], "linear_compressibilities_along_x_y_z_per_TPa": [4.28, 4.28, 7.13], "longitudinal_sound_speed_km_per_s": 4.27, "transverse_sound_speed_km_per_s": 2.21, "mean_sound_speed_km_per_s": 2.47, "debye_temperature_K": 295, "minimum_lattice_thermal_conductivity_W_per_m_K": 0.77}, "structure": {"cell": {"a": 5.351, "c": 22.642}, "sites": [["Ca", "3a", 0, 0, 0], ["Al", "6c", 0, 0, 0.4227], ["Bi", "6c", 0, 0, 0.2188], ["O", "3b", 0, 0, 0.5], ["O", "18f", 0.0102, 0.6483, 0.066]], "relaxed_in": "r²SCAN", "starting_structure": "a guess, made by putting other elements into a structure that a learned potential had relaxed, and scaling its cell"}, "ground_state": {"method": "r²SCAN", "program": "dft", "energy_above_hull_meV_per_atom": 79, "magnetic_order": "none"}, "notes_on_the_results": {"notes": ["The remaining notes are on the crystal's structure and ground state.", "Without spin–orbit coupling, a wide gap in r²SCAN of an oxide of Bi is typically within about 10% of the measured edge of absorption."]}, "run_times": {"this_property": ["r²SCAN relaxation in a fixed cell for the elastic constants, 4 runs (12 atoms, 108 k-points): from 17 s (6 steps) to 19 s (7 steps) on 16 vCPUs (AMD EPYC), summing to 74 s.", "r²SCAN relaxation in a fixed cell for the elastic constants (12 atoms, 108 k-points, 2 steps): 18 s on 4 vCPUs (AMD EPYC).", "Together these used 21 vCPU-minutes."]}}